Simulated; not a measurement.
{"material": "P6₃mc Ru₇B₃(0001) on F-43m CuCl(111)A", "family": "metals on semiconductors and insulators", "design": {"substrate": "CuCl", "film": "Ru7B3", "fit": 1}, "method": "One abrupt interface between two stoichiometric slabs in vacuum, at 0 K, with the film strained to the substrate. Indices are on the axes of each space group's standard setting. Each crystal was relaxed beforehand in r²SCAN+rVV10 in VASP. The learned potential PET-MAD ranked its faces and endings, and with D3 chose the arrangement, and but for magnetic metals and some other magnets set the film's thinning and inner displacements and each slab's far face, which DFT holds as they are. r²SCAN+rVV10 in our DFT code (PAW, 480 eV, dipole correction) relaxed up to 6 Å on each side of the interface, and the same atoms of each slab alone, for up to three pairs of endings. The values are those of the pair with the highest work of separation less the cost of its two cuts, which is the potential's less what the bare slabs gain in DFT. Band edges are those of the unstrained bulk crystals in HSE06, plus any spin–orbit shift from r²SCAN in VASP, lined up by the atoms' potentials in each slab's middle, and followed to the interface along any field there.", "check_against_measurements": {"summary": "The barriers were compared with published measurements on 249 pairs, whatever face was measured and with a pair's two barriers related by its measured gap, and were 0.45 eV off for electrons and 0.53 for holes (root mean square), with the largest misses on wide gaps. Their differences between two substrates under one metal beat predicting none, though for electrons only narrowly without the gaps of over 5 eV, but those between two metals on one substrate didn't: they were 0.44 eV off against 0.38, though 70% of those measured at 0.2 eV or more had the right sign. The works were compared with those of 62 pairs, mostly from liquid drops on ceramics or glass and then raised by 28% (the median by which the solid metals' calculated surface energies exceed their liquids' measured surface tensions), and were 0.76 J/m² too high on average, most of all on nitrides, SiC and diamond, and their differences were worse than predicting none (1.04 against 0.54 J/m²). The dipole is unchecked. Where two metals' barriers were calculated to differ by 0.65 eV or more, the measured difference was typically a third of that, so a ranking of metals is the calculation's, and may not hold in real contacts. The 25 electron barriers that were calculated at 0.6 eV or less, with 1.5 eV or more for holes, were 0.5 eV too low on average. About a fifth of the library was added after this comparison: most of its magnets, ordered alloys and semimetals, every crystal of over 24 atoms, and those with Pr, Nd or a noble gas. Eleven electron barriers with those metals, seven of them Cr's, were then 0.77 eV off, or 0.43 without Cr on BN, which was 2.2 eV too low. Three more were stopped unfinished.", "properties": {"electron barrier": {"bar": "missed, with an error in a change of substrate of 0.63 eV, against a bar of 0.40 and 1.31 for predicting no change", "least_change_taken_as_resolved": "0.65 eV"}, "hole barrier": {"bar": "missed, with an error in a change of substrate of 0.80 eV, against a bar of 0.40 and 1.71 for predicting no change", "least_change_taken_as_resolved": "0.8 eV"}}, "failed": {"a barrier's change between two metals on one substrate": "an error of 0.44 eV, against a bar of 0.40 and 0.38 for predicting no change", "work of separation": "an error in a change of 1.04 J/m², against a bar of 0.45 and 0.54 for predicting no change"}}, "known_limit": "Against measurements of liquid metals on crystals with a gap, this method's works of separation did worse than predicting no change. They are those of ideal, clean faces, and can be many times the measured ones, above all on diamond, SiC and nitrides. Our DFT code often warns that a k-mesh, which is shifted off Γ, lacks the crystal's symmetry. For 107 bulk crystals with that warning, the HSE06 gaps were within 0.1 eV of VASP's. Its effect on the slabs is untested.", "warnings": ["Nothing tests how far the two crystals would react in time, or whether this interface could be grown. Other faces, endings or oxygen contents can give very different values."], "caution": "Some of these results are doubtful; see the notes after them.", "substrate": {"formula": "CuCl", "space_group": "F-43m", "lattice_lengths_A": [5.329, 5.329, 5.329], "face": "(111)A", "cells_in_the_ending": 4, "outer_planes_before_relaxing": "Cu₃, Cl₄ at 0.8 Å", "on_the_relaxed_bare_face": "each element's outermost atom lies at a depth of 0.0 Å for Cl and 0.3 Å for Cu", "hse06_gap_eV": 2.36, "r2scan_rvv10_gap_without_spin_orbit_coupling_eV": 0.94, "spin_orbit_coupling_included": true, "bare_ionisation_energy_eV": 5.72, "bare_electron_affinity_eV": 3.35}, "film": {"formula": "Ru7B3", "space_group": "P6_3mc", "lattice_lengths_A": [7.454, 7.454, 4.7], "face": "(0001)", "cells_in_the_ending": 1, "outer_planes_before_relaxing": "Ru₄, Ru₃ at 0.8 Å, B₃ at 1.2 Å, Ru₄ at 2.4 Å", "on_the_relaxed_bare_face": "each element's outermost atom lies at a depth of 0.0 Å for Ru and 1.0 Å for B", "note": "The lattice lengths are the unstrained crystal's, and the bare levels the strained film's.", "bare_work_function_eV": 4.68}, "fit": "1 cell of Ru₇B₃(0001) on 4 of CuCl(111)A, with [2-1-10] along [10-1], in 49.2 Å² and 114 atoms; the film is strained by +1.1% and +1.1% in the plane and −0.9% along its normal", "values": {"electron_barrier_eV": 1.09, "hole_barrier_eV": 1.28, "work_of_separation_J_per_m2": 2.12, "shortest_distance_across_A": 2.19, "interface_dipole_eV": 0.24}, "standard_errors": {}, "definitions": {"electron_barrier_eV": "The substrate's conduction edge less the Fermi level.", "hole_barrier_eV": "The Fermi level less the substrate's valence edge.", "work_of_separation_J_per_m2": "The energy to part the interface into two relaxed slabs, with the film still strained.", "shortest_distance_across_A": "The shortest distance between an atom of the substrate and one of the film.", "interface_dipole_eV": "How far joining raises the film's levels against the substrate's, from where a common vacuum level puts them."}, "search": ["the learned potential PET-MAD, with D3's dispersion, relaxed 64 placings of 4 pairs of endings, and has a work of separation of 2.22 J/m² for this one", "CuCl(111)A is made neutral by a partly filled outer plane, and ends, before relaxing and in 4 cells of its face, in Cu₃, Cl₄ at 0.8 Å", "Ru₇B₃ ends, before relaxing and in one cell of its face, in Ru₄, Ru₃ at 0.8 Å, B₃ at 1.2 Å, Ru₄ at 2.4 Å"], "other_endings": ["in the same DFT with CuCl ending in Cl, Cu₄ at 2.3 Å, which ranks 0.51 J/m² behind: electron barrier 1.34 eV, hole barrier 1.03 eV, dipole −0.94 eV and work of separation 1.82 J/m², with a bare ionisation energy of 6.64 eV for CuCl and Ru–Cl nearest across (its joined cell's furthest atom, of Cl, moved 1.67 Å; less sure, for charge in r²SCAN's own bands, a rearranged joined cell and a rearranged bare slab)", "in the same DFT with Ru₇B₃ ending in Ru₃, B₃ at 0.4 Å, Ru₄ at 1.5 Å, Ru₃ at 2.3 Å, which ranks 0.58 J/m² behind: electron barrier 1.18 eV, hole barrier 1.18 eV, dipole +0.59 eV and work of separation 1.84 J/m², with a bare work function of 5.13 eV for Ru₇B₃ and B–Cu nearest across (its joined cell's furthest atom, of Cu, moved 0.78 Å)"], "bonding": "shortest distance across 2.19 Å (B–Cu, the film's atom first); contacts within 1.17 times their covalent radii and 0.7 Å of both atoms' shortest: B–Cu 6.1 per nm² at 2.19–2.27 Å, Ru–Cl 6.1 per nm² at 2.38–2.39 Å, Ru–Cu 24.4 per nm² at 2.59–2.68 Å", "structure": {"cell_A": [[7.537, 0.0, 0.0], [-3.768, 6.527, 0.0], [0.0, 0.0, 48.0]], "symbols": "Cu Cl Cl Cl Cl Cu Cu Cu Cu Cl Cl Cl Cl Cu Cu Cu Cu Cl Cl Cl Cl Cu Cu Cu Cu Cl Cl Cl Cl Cu Cu Cu Cu Cl Cl Cl Cl Cu Cu Cu Cu Cl Cl Cl Cl Cu Cu Cu Cu Cl Cl Cl Cl Cu Cu Cu Cu Cl Cl Cl Cl Cu Cu Cu B B B Ru Ru Ru Ru Ru Ru Ru B B B Ru Ru Ru Ru Ru Ru Ru B B B Ru Ru Ru Ru Ru Ru Ru B B B Ru Ru Ru Ru Ru Ru Ru B B B Ru Ru Ru Ru Ru Ru Ru", "substrate_atoms": 64, "positions_from_the_learned_potential_A": [[-0.72, 6.25, 7.2], [0.32, 4.44, 7.43], [1.87, 1.45, 6.79], [3.91, 4.38, 6.89], [5.86, 1.17, 6.99], [2.31, 5.63, 8.05], [3.94, 2.14, 7.53], [-2.58, 5.24, 8.56], [0.2, 1.12, 8.28], [1.88, 5.5, 10.36], [3.61, 2.29, 9.98], [-1.68, 5.34, 10.54], [-0.03, 2.17, 10.32], [-3.62, 6.44, 10.63], [5.46, 2.91, 11.07], [4.16, 0.5, 11.15], [1.82, 3.32, 11.03], [0.0, 0.0, 13.32], [5.65, 3.26, 13.32], [-0.0, 6.53, 13.32], [1.88, 3.26, 13.32], [1.88, 1.09, 14.09], [-0.0, 4.35, 14.09], [5.65, 1.09, 14.09], [3.77, 4.35, 14.09], [1.88, 1.09, 16.39], [-0.0, 4.35, 16.39], [5.65, 1.09, 16.39], [3.77, 4.35, 16.39], [3.77, 2.18, 17.16], [1.88, 5.44, 17.16], [0.0, 2.18, 17.16], [-1.88, 5.44, 17.16], [3.77, 2.18, 19.47], [1.88, 5.44, 19.47], [0.0, 2.18, 19.47], [-1.88, 5.44, 19.47], [5.65, 3.26, 20.24], [3.77, 6.53, 20.24], [1.88, 3.26, 20.24], [-0.0, 6.53, 20.24], [5.65, 3.26, 22.55], [3.77, 6.53, 22.55], [1.88, 3.26, 22.55], [-0.0, 6.53, 22.55], [-0.0, 4.35, 23.32], [1.88, 1.09, 23.32], [3.77, 4.35, 23.32], [5.65, 1.09, 23.32], [-0.04, 4.34, 25.62], [1.78, 1.04, 25.61], [3.75, 4.43, 25.61], [5.73, 1.04, 25.62], [1.81, 5.4, 26.46], [3.77, 2.16, 25.71], [-1.83, 5.41, 26.51], [0.05, 2.27, 26.56], [1.87, 5.4, 28.72], [3.66, 2.16, 28.23], [-2.1, 5.5, 28.75], [-0.2, 1.99, 28.77], [5.02, 2.96, 29.98], [3.67, 0.66, 29.98], [2.36, 2.99, 29.98], [-1.8, 3.39, 41.21], [-0.09, 6.36, 41.21], [1.62, 3.39, 41.21], [5.09, 1.39, 41.0], [2.27, 1.39, 41.0], [3.68, 3.84, 41.0], [7.45, 0.03, 40.32], [1.38, 5.23, 40.41], [-0.09, 2.68, 40.4], [-1.56, 5.23, 40.41], [5.82, 0.96, 39.14], [1.53, 0.97, 39.14], [3.68, 4.69, 39.14], [5.1, 3.02, 38.87], [3.68, 0.56, 38.87], [2.26, 3.03, 38.87], [-0.1, 4.38, 38.06], [-2.42, 5.73, 38.0], [2.24, 5.72, 38.0], [-0.1, 1.69, 38.0], [-1.72, 3.45, 36.89], [-0.09, 6.26, 36.89], [1.53, 3.44, 36.89], [5.07, 1.39, 36.51], [2.27, 1.4, 36.51], [3.68, 3.82, 36.51], [7.45, 0.03, 35.72], [1.31, 5.19, 35.67], [-0.09, 2.76, 35.67], [-1.49, 5.19, 35.68], [5.81, 0.97, 34.57], [1.55, 0.97, 34.57], [3.68, 4.67, 34.57], [5.08, 3.02, 34.21], [3.68, 0.58, 34.21], [2.27, 3.02, 34.2], [-0.09, 4.38, 33.25], [-2.42, 5.73, 33.34], [2.25, 5.73, 33.34], [-0.09, 1.68, 33.34], [-1.75, 3.41, 32.13], [-0.09, 6.3, 32.12], [1.58, 3.42, 32.13], [5.13, 1.36, 32.06], [2.22, 1.37, 32.06], [3.69, 3.88, 32.06], [7.45, 0.03, 31.33], [1.34, 5.2, 31.02], [-0.09, 2.73, 31.02], [-1.51, 5.2, 31.02]], "relaxed_positions_A": [[-0.72, 6.25, 7.2], [0.32, 4.44, 7.43], [1.87, 1.45, 6.79], [3.91, 4.38, 6.89], [5.86, 1.17, 6.99], [2.31, 5.63, 8.05], [3.94, 2.14, 7.53], [-2.58, 5.24, 8.56], [0.2, 1.12, 8.28], [1.88, 5.5, 10.36], [3.61, 2.29, 9.98], [-1.68, 5.34, 10.54], [-0.03, 2.17, 10.32], [-3.62, 6.44, 10.63], [5.46, 2.91, 11.07], [4.16, 0.5, 11.15], [1.82, 3.32, 11.03], [0.0, 0.0, 13.32], [5.65, 3.26, 13.32], [0.0, 6.53, 13.32], [1.88, 3.26, 13.32], [1.88, 1.09, 14.09], [0.0, 4.35, 14.09], [5.65, 1.09, 14.09], [3.77, 4.35, 14.09], [1.88, 1.09, 16.39], [0.0, 4.35, 16.39], [5.65, 1.09, 16.39], [3.77, 4.35, 16.39], [3.77, 2.18, 17.16], [1.88, 5.44, 17.16], [0.0, 2.18, 17.16], [-1.88, 5.44, 17.16], [3.77, 2.18, 19.47], [1.88, 5.44, 19.47], [0.0, 2.18, 19.47], [-1.88, 5.44, 19.47], [5.65, 3.26, 20.24], [3.77, 6.53, 20.24], [1.88, 3.26, 20.24], [0.0, 6.53, 20.24], [5.65, 3.26, 22.55], [3.77, 6.53, 22.55], [1.88, 3.26, 22.55], [0.0, 6.53, 22.55], [0.0, 4.35, 23.32], [1.88, 1.09, 23.32], [3.77, 4.35, 23.32], [5.65, 1.09, 23.32], [0.03, 4.36, 25.64], [1.76, 1.07, 25.61], [3.78, 4.45, 25.61], [5.75, 1.14, 25.61], [1.87, 5.57, 26.47], [3.73, 2.19, 25.8], [-1.78, 5.47, 26.52], [0.05, 2.34, 26.72], [1.88, 5.09, 28.66], [3.69, 2.01, 28.22], [-2.2, 5.22, 28.7], [-0.17, 1.7, 28.83], [4.96, 2.97, 30.01], [3.68, 0.72, 30.07], [2.39, 2.97, 30.01], [-1.8, 3.42, 41.18], [-0.08, 6.39, 41.17], [1.63, 3.42, 41.17], [5.09, 1.42, 40.97], [2.27, 1.41, 40.97], [3.68, 3.86, 40.97], [7.45, 0.06, 40.28], [1.39, 5.26, 40.37], [-0.09, 2.7, 40.37], [-1.56, 5.26, 40.37], [5.83, 0.99, 39.11], [1.53, 0.99, 39.11], [3.68, 4.71, 39.11], [5.1, 3.05, 38.84], [3.68, 0.59, 38.84], [2.26, 3.05, 38.84], [-0.09, 4.41, 38.03], [-2.42, 5.75, 37.97], [2.24, 5.75, 37.97], [-0.09, 1.71, 37.97], [-1.71, 3.47, 36.86], [-0.08, 6.28, 36.86], [1.53, 3.46, 36.86], [5.08, 1.42, 36.48], [2.28, 1.43, 36.48], [3.69, 3.84, 36.48], [7.45, 0.06, 35.64], [1.32, 5.21, 35.65], [-0.09, 2.79, 35.65], [-1.49, 5.22, 35.65], [5.82, 0.99, 34.5], [1.54, 0.99, 34.51], [3.68, 4.7, 34.5], [5.09, 3.04, 34.23], [3.68, 0.6, 34.22], [2.27, 3.04, 34.23], [-0.09, 4.41, 33.19], [-2.37, 5.72, 33.31], [2.19, 5.72, 33.31], [-0.09, 1.77, 33.32], [-1.77, 3.43, 32.09], [-0.09, 6.35, 32.07], [1.59, 3.43, 32.08], [5.15, 1.39, 32.1], [2.21, 1.39, 32.1], [3.68, 3.92, 32.11], [7.45, 0.06, 31.39], [1.34, 5.21, 30.99], [-0.09, 2.74, 30.99], [-1.52, 5.21, 30.98]], "largest_force_eV_per_A": 0.045}, "notes_on_the_results": {"warnings": ["CuCl's bare levels, and so the dipole, are those of its partly filled plane, and may be far from a real surface's. So may the line-up, where the crystals hardly bond.", "The crystals have begun to react or mix, and the values include that. These atoms have lost at least half of their shortest bonds to their own crystal, and are bonded to the other: 1 Cu of CuCl (from Cl to B).", "Alone, the slab of CuCl has rearranged, moving an atom of Cu by 1.2 Å. Its bare levels are that slab's, and the work is measured against it."]}, "run_times": ["structure search with the learned potential PET-MAD and D3 (114 atoms): 476 s on 16 vCPUs (AMD EPYC).", "r²SCAN+rVV10 potentials and edges of a bulk crystal in our DFT code (2 atoms): 4 s on 16 vCPUs (AMD EPYC).", "HSE06 band edges of a bulk crystal in our DFT code (2 atoms): 5 s on 16 vCPUs (AMD EPYC).", "r²SCAN+rVV10 relaxation of a slab in our DFT code, 7 runs (50 to 114 atoms): 71 to 1,519 s each on 16 vCPUs (AMD EPYC, Intel Xeon).", "r²SCAN+rVV10 single point of a slab in our DFT code, 3 runs (114 atoms): 272 to 284 s each on 60 vCPUs (AMD EPYC, Intel Xeon).", "r²SCAN+rVV10 single point of a slab in our DFT code, 4 runs (50 to 64 atoms): 73 to 200 s each on 16 vCPUs (Intel Xeon)."]}